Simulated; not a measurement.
{"property": "the segregation of a surface solute to a step, and its effect on the step's energy", "crystal": "hcp Ru", "terrace": "(0001)", "step": "the A step (close-packed, with a square microfacet)", "guest": "Cu", "series": ["Solutes at the A step (close-packed, with a square microfacet) on Ru(0001), by the guest", "Cu as a solute at steps, by the surface and its step"], "method": "Plane-wave PAW DFT in VASP 6.6.1, in r²SCAN+rVV10, PBEsol and RPBE, with the datasets Cu and Ru (made for PBE), a cutoff of 400 eV and 0.3 eV of first-order Methfessel–Paxton smearing, from which the energies are extrapolated to none. In rVV10, b is 11.95. PBEsol relaxed the atoms, keeping their symmetry, until no force passed 0.019 eV/Å, with rough real-space projectors and 5 k-points in the whole zone. Each method's energy is a single point on that structure, stretched to the method's own bulk lattice, on 9 k-points in PBEsol and as dense a mesh in the others. The runs have no spin. There is no spin–orbit, zero-point or thermal term. No reconstruction was tried, though some real faces and edges have one. The slab is a (01-19) vicinal face of 138 atoms, about 5 layers thick with its lowest 69 atoms held, whose terraces are 10.5 Å wide on average, between A and B steps in turn. It has one guest in each 8.1 Å along the steps. All sites share that cell and k-mesh, and the single points have a dipole correction.", "definitions": "The guest took the place of one Ru atom in the top layer: in the terrace's middle, in the step's edge, or in its foot, which is the lower terrace's first bare row. It was also added against the step, where the next row would begin, and in each sort of hollow in the terrace's middle. Those slabs have one more Ru atom, which is counted at the bulk metal's energy, as if it came from a kink. Deeper sites, kinks and pairs of guests weren't tried, and any of them may lie lower. The binding is the lowest energy in the terrace's middle less the lowest at the step, so a positive one means that the guest gathers at steps. The ratio of occupancies is the Boltzmann factor of that alone, for dilute guests in equilibrium. The change in the step's energy is for moving one guest from the terraces to each 8.1 Å of step. Distances are PBEsol's, with the edge and the terrace's plane taken at the unrelaxed sites, and neighbours' coordinates are along the step, across it towards the lower terrace, and up from the terrace. A change in the work function is from the clean slab's, is converged only to about 0.04 eV, and is left out where a run's density hadn't settled enough for that.", "known_errors": "This method missed our check against 30 observations of whether a guest gathers at steps, which asked it to beat always guessing steps. The sign of r²SCAN+rVV10's binding was right in 27 of the 29 that it was run on, and PBEsol's and RPBE's in 28 of 30, exactly as many as by that guess. Every wrong sign was that of a binding within about 0.06 eV of zero, and r²SCAN+rVV10's for Fe in Pt compared unlike magnetic states. The test is weak: only two of the observed guests stay on terraces, several were seen as rows and not as single atoms, and it doesn't test the binding's size. Those counts are for our usual k-mesh. On a denser one, r²SCAN+rVV10's binding of S on Cu(100) goes from just under zero to 0.02 eV, which makes that sign wrong too. The cell's size is the largest numerical error that we found. In PBEsol tests of guests on Cu, Mo and Ru, terraces about 1.5 times as wide moved the binding by 0.01 to 0.12 eV, which is 5 to 40% of those over 0.1 eV. From five to seven layers, that of Cu in Mo ranged from 0.30 to 0.35 eV. From five to eight, that of In in Cu fell from 0.13 to 0.09 eV, though on a denser k-mesh only from 0.11 to 0.10. Denser meshes moved four guests' bindings by at most 0.02 eV (17%), but that of S on a thinner slab of Cu(100) from 0.03 to 0.06 eV. For 40 guests on Cu and Ag that we chose for their sensitivity to the mesh, one 1.4 times as dense each way as our usual one moved the bindings by a median of 0.03 eV and by at most 0.05 eV, and those over 0.1 eV by 4 to 30%. On Al, a mesh 1.7 times as dense each way as our usual one moved them by up to 0.05 eV, which took that of Ag from 0.25 to 0.20 eV (20%). Relaxing in each method moved those of In and O on Cu, which have no spin, by under 0.01 eV (5%). In r²SCAN+rVV10 it lowered that of Mo in Cu, whose moment differs between methods, by 0.03 eV (19%). Randomly moved starts found no lower site in four cases.", "binding_to_the_step_eV": {"r²SCAN+rVV10": 0.37, "PBEsol": 0.41, "RPBE": 0.35}, "agreement": "The methods agree on its sign, and their range is 16% of their mean.", "energies_relative_to_that_in_the_terrace_eV": {"in the edge": {"r²SCAN+rVV10": -0.37, "PBEsol": -0.41, "RPBE": -0.35}, "in the foot": {"r²SCAN+rVV10": 0.32, "PBEsol": 0.34, "RPBE": 0.3}, "added against the step": {"r²SCAN+rVV10": -0.23, "PBEsol": -0.28, "RPBE": -0.27}, "added on the terrace": {"r²SCAN+rVV10": 0.65, "PBEsol": 0.6, "RPBE": 0.43}}, "lowest_at_the_step": {"r²SCAN+rVV10": "in the edge", "PBEsol": "in the edge", "RPBE": "in the edge"}, "check_of_the_k_mesh": "On the relaxations' mesh, which is about 1.5 times as coarse each way, PBEsol's binding changes by +21 meV (5%), and its energies relative to the terrace by up to 35 meV. The values' own mesh usually errs by much less.", "log10_of_the_ratio_of_the_best_step_site's_occupancy_to_the_best_terrace_site's": {"25 °C": {"r²SCAN+rVV10": 6.3, "PBEsol": 7.0, "RPBE": 6.0}, "200 °C": {"r²SCAN+rVV10": 4.0, "PBEsol": 4.4, "RPBE": 3.8}, "400 °C": {"r²SCAN+rVV10": 2.8, "PBEsol": 3.1, "RPBE": 2.6}}, "change_in_the_step's_energy_at_this_coverage_meV_per_ang": {"r²SCAN+rVV10": -46, "PBEsol": -51, "RPBE": -43}, "clean_A_and_B_steps_mean_energy_from_thicker_slabs_meV_per_ang": {"r²SCAN+rVV10": 229, "PBEsol": 230, "RPBE": 187}, "sites": [{"site": 1, "place": "in the terrace", "nearest_atoms": "3 Ru beneath the surface at 2.64 to 2.65 Å and 6 Ru of the terrace at 2.71 to 2.74 Å", "above_the_terrace's_plane_ang": 0.02, "energy_relative_to_that_in_the_terrace_eV": {"r²SCAN+rVV10": 0.0, "PBEsol": 0.0, "RPBE": 0.0}, "neighbours_from_the_guest_ang": ["Ru 0.00 -1.54 -2.15", "Ru 1.33 0.76 -2.17", "Ru -1.33 0.76 -2.17", "Ru 1.36 2.34 -0.13", "Ru -1.36 2.34 -0.13", "Ru 1.36 -2.35 -0.09", "Ru -1.36 -2.35 -0.09", "Ru 2.74 -0.01 -0.10", "Ru -2.74 -0.01 -0.10"]}, {"site": 2, "place": "in the edge", "nearest_atoms": "2 Ru beneath the surface at 2.55 Å, 2 Ru of the terrace at 2.62 Å, 1 Ru of the foot at 2.68 Å and 2 Ru of the edge at 2.71 Å", "beyond_the_edge_ang": -0.12, "above_the_edge_ang": -0.07, "energy_relative_to_that_in_the_terrace_eV": {"r²SCAN+rVV10": -0.37, "PBEsol": -0.41, "RPBE": -0.35}, "neighbours_from_the_guest_ang": ["Ru -1.33 -0.64 -2.08", "Ru 1.33 -0.64 -2.08", "Ru -1.38 -2.23 -0.02", "Ru 1.38 -2.23 -0.02", "Ru 0.00 1.70 -2.07", "Ru 2.71 0.00 -0.06", "Ru -2.71 0.00 -0.06"]}, {"site": 3, "place": "in the foot", "nearest_atoms": "1 Ru of the edge at 2.64 Å, 5 Ru beneath the surface at 2.66 to 2.71 Å, 2 Ru of the foot at 2.70 Å and 2 Ru of the terrace at 2.70 Å", "beyond_the_edge_ang": 1.59, "above_the_edge_ang": -2.06, "energy_relative_to_that_in_the_terrace_eV": {"r²SCAN+rVV10": 0.32, "PBEsol": 0.34, "RPBE": 0.3}, "neighbours_from_the_guest_ang": ["Ru 0.00 -1.75 1.98", "Ru 1.34 0.73 -2.18", "Ru -1.34 0.73 -2.18", "Ru 1.37 2.32 -0.13", "Ru -1.37 2.32 -0.13", "Ru 2.70 0.00 -0.05", "Ru -2.70 0.00 -0.05", "Ru 0.00 -1.57 -2.21", "Ru -1.34 -2.36 -0.07", "Ru 1.34 -2.36 -0.07"]}, {"site": 4, "place": "added against the step", "nearest_atoms": "2 Ru of the foot at 2.50 Å, 2 Ru of the edge at 2.63 Å and 1 Ru of the terrace at 2.67 Å", "beyond_the_edge_ang": 2.16, "above_the_edge_ang": -0.13, "energy_relative_to_that_in_the_terrace_eV": {"r²SCAN+rVV10": -0.23, "PBEsol": -0.28, "RPBE": -0.27}, "neighbours_from_the_guest_ang": ["Ru -1.38 -0.58 -2.00", "Ru 1.38 -0.58 -2.00", "Ru 1.34 -2.26 0.03", "Ru -1.34 -2.26 0.03", "Ru 0.00 1.74 -2.02"]}, {"site": 5, "place": "added on the terrace, in an hcp hollow", "nearest_atoms": "3 Ru of the terrace at 2.49 to 2.50 Å", "above_the_terrace's_plane_ang": 1.88, "energy_relative_to_that_in_the_terrace_eV": {"r²SCAN+rVV10": 0.65, "PBEsol": 0.6, "RPBE": 0.43}, "change_in_the_work_function_eV": {"PBEsol": -0.15}, "neighbours_from_the_guest_ang": ["Ru 0.00 -1.57 -1.93", "Ru 1.37 0.79 -1.94", "Ru -1.37 0.79 -1.94"]}, {"site": 6, "place": "added on the terrace, in an fcc hollow", "nearest_atoms": "3 Ru of the terrace at 2.51 Å", "above_the_terrace's_plane_ang": 1.91, "energy_above_this_place's_lowest_in_the_relaxations_eV": {"PBEsol": 0.02}}], "clean_slab_in_PBEsol": {"work_function_eV": 4.86, "atom_of_the_terrace": {"neighbours_within_3.1_ang": 9, "filled_d_states'_centre_relative_to_the_Fermi_level_eV": -2.71}, "atom_of_the_foot": {"neighbours_within_3.1_ang": 10, "filled_d_states'_centre_relative_to_the_Fermi_level_eV": -2.84}, "atom_of_the_edge": {"neighbours_within_3.1_ang": 7, "filled_d_states'_centre_relative_to_the_Fermi_level_eV": -2.55}}, "bulk_lattices_ang": {"r²SCAN+rVV10": {"a": 2.701, "c": 4.253}, "PBEsol": {"a": 2.687, "c": 4.235}, "RPBE": {"a": 2.728, "c": 4.299}}, "run_times": ["r²SCAN+rVV10 fit of a bulk lattice, in VASP (2 atoms): 517 s on 16 vCPUs (AMD EPYC).", "PBEsol fit of a bulk lattice, in VASP (2 atoms): 189 s on 16 vCPUs (AMD EPYC).", "RPBE fit of a bulk lattice, in VASP (2 atoms): 158 s on 16 vCPUs (AMD EPYC).", "PBEsol relaxation of a slab, in VASP, 10 runs (46 to 139 atoms): 730 to 3,834 s each on 32 vCPUs (AMD EPYC).", "PBEsol single point of a slab, in VASP, 10 runs (138 to 139 atoms): 1,857 to 5,077 s each on 32 vCPUs (AMD EPYC, Intel Xeon).", "r²SCAN+rVV10 single point of a slab, in VASP, 8 runs (138 to 139 atoms): 2,709 to 4,774 s each on 32 vCPUs (AMD EPYC).", "RPBE single point of a slab, in VASP, 8 runs (138 to 139 atoms): 1,553 to 3,810 s each on 32 vCPUs (AMD EPYC, Intel Xeon)."]}